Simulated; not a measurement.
{"material": "amorphous As₁₇Si₅Se₇₈", "family": "chalcogenide glasses", "design": {"Ge": 0, "As": 17, "Sb": 0, "Si": 5, "Ga": 0, "chalcogens": {"Se": 100}}, "nominal_atomic_percent": {"As": 17, "Si": 5, "Se": 78.0}, "method": "One small cell of this glass, which a learned potential quenched from the melt. r²SCAN-D3 in the DFT code relaxed the atoms without spin, in a cell whose volume the potential had set, and HSE06 was run on the result. A gap lies between a cell's highest filled and lowest empty levels at Γ. The gap without tail states leaves about four orbitals per hundred atoms out of each band. The formation energy is from the elements' crystals, with no correction. The quench is many orders of magnitude faster than any real melt's, and the glass has no hydrogen or pores, so a deposited film may be denser or lighter. This composition may crystallise or unmix when it is really melted. In tests r²SCAN-D3 lowered the potential's resting cells by 20 to 75 meV/atom, so the potential's structures are approximate.", "check_against_measurements": "None of these values has been checked against measurements.", "atoms_in_the_cell": {"As": 14, "Se": 64, "Si": 4}, "shows_crystalline_order": false, "formation_energy_ev_per_atom": -0.048, "r2scan_gap_ev": 1.298, "r2scan_gap_without_tail_states_ev": 1.703, "hse06_gap_ev": 1.848, "hse06_gap_without_tail_states_ev": 2.286, "relaxation": {"converged": true, "steps": 25, "energy_change_ev": -3.358, "largest_force_left_ev_per_angstrom": 0.038}, "structure_from_the_learned_potential": {"cubic_cell_side_angstrom": 13.681, "positions_angstrom": {"As": [[11.731, 6.873, 10.525], [0.634, 10.53, 0.12], [2.266, 10.27, 8.763], [6.447, 11.824, 1.353], [3.899, 1.098, 6.086], [13.066, 3.889, 7.001], [5.682, 6.637, 6.742], [13.296, 3.929, 11.013], [4.232, 0.373, 2.808], [4.536, 9.704, 11.67], [5.626, 3.557, 10.202], [10.077, 5.304, 0.865], [3.619, 12.82, 10.835], [1.36, 8.676, 3.474]], "Se": [[1.042, 5.677, 7.069], [8.431, 12.511, 12.193], [12.041, 13.525, 5.53], [4.529, 3.879, 12.325], [7.768, 2.448, 0.812], [6.743, 6.128, 4.642], [9.211, 10.733, 6.279], [11.527, 7.208, 8.086], [11.133, 9.925, 2.18], [12.137, 2.491, 0.332], [7.717, 4.765, 1.22], [9.619, 7.533, 0.008], [9.295, 8.455, 5.685], [4.727, 10.147, 1.82], [2.234, 12.664, 2.475], [7.535, 5.911, 8.141], [12.738, 0.801, 1.844], [13.31, 6.954, 0.905], [0.355, 6.181, 10.546], [12.466, 9.721, 12.459], [4.489, 4.525, 6.641], [10.927, 5.084, 7.333], [10.517, 1.593, 5.91], [10.851, 12.656, 8.928], [10.982, 4.617, 10.948], [7.677, 1.479, 2.949], [13.385, 2.557, 8.987], [5.07, 7.604, 12.796], [7.505, 8.308, 4.134], [1.795, 0.052, 6.781], [10.785, 1.526, 12.318], [0.717, 12.711, 12.739], [2.071, 10.249, 5.201], [2.499, 1.275, 10.458], [8.942, 2.487, 9.226], [5.931, 8.241, 1.224], [10.599, 12.95, 12.959], [13.174, 7.751, 4.684], [2.305, 5.365, 2.469], [13.508, 10.039, 8.704], [7.638, 2.615, 11.179], [6.249, 9.433, 9.944], [0.314, 1.111, 5.303], [4.895, 12.953, 4.87], [3.307, 2.229, 4.046], [13.091, 12.21, 9.51], [13.185, 11.106, 2.215], [7.819, 10.61, 13.445], [2.669, 8.683, 10.544], [7.372, 1.952, 7.55], [0.34, 4.38, 3.344], [2.99, 6.953, 4.047], [4.79, 0.008, 12.788], [2.853, 4.822, 8.306], [6.328, 5.881, 10.163], [8.601, 0.312, 6.405], [9.182, 13.359, 2.703], [5.467, 13.08, 9.285], [7.896, 11.45, 3.264], [5.454, 10.931, 8.329], [10.501, 5.804, 3.205], [2.097, 2.287, 0.515], [9.899, 10.555, 8.552], [2.616, 8.734, 6.902]], "Si": [[12.722, 6.254, 3.017], [1.117, 0.256, 0.936], [3.491, 1.854, 12.427], [11.64, 8.464, 0.493]]}}, "structure_relaxed_by_dft": {"cubic_cell_side_angstrom": 13.681, "positions_angstrom": {"As": [[11.748, 7.128, 10.234], [0.758, 10.561, 0.045], [1.614, 10.584, 8.405], [6.47, 11.748, 1.039], [4.301, 1.2, 6.181], [13.232, 3.585, 7.236], [5.58, 6.348, 7.008], [12.888, 4.137, 11.329], [4.552, 0.5, 2.859], [4.092, 9.904, 11.345], [5.65, 3.888, 10.467], [10.094, 5.444, 1.097], [3.857, 13.191, 10.586], [1.823, 8.398, 3.457]], "Se": [[0.955, 5.591, 7.163], [8.44, 12.524, 11.797], [12.539, 13.112, 6.16], [4.624, 4.075, 12.646], [7.536, 2.751, 1.004], [7.009, 5.604, 5.225], [8.348, 10.585, 6.046], [11.436, 6.915, 7.822], [11.386, 10.189, 2.397], [11.575, 2.226, 0.982], [7.732, 5.006, 1.508], [9.565, 7.737, 0.47], [9.245, 8.657, 4.999], [5.252, 9.831, 1.96], [2.493, 12.869, 2.253], [7.524, 5.981, 8.399], [12.928, 0.639, 2.068], [13.237, 6.934, 1.009], [0.258, 6.226, 10.778], [12.471, 9.678, 12.674], [4.386, 4.249, 7.22], [11.075, 4.696, 7.222], [11.107, 1.344, 5.558], [10.417, 12.372, 8.465], [10.699, 5.115, 11.006], [7.971, 1.75, 3.144], [13.292, 2.678, 9.456], [3.869, 7.936, 12.717], [7.282, 7.689, 4.182], [2.125, 0.824, 7.104], [11.209, 1.372, 12.473], [0.69, 12.766, 12.627], [2.695, 9.978, 5.036], [3.02, 1.757, 10.189], [8.906, 2.615, 9.412], [5.727, 8.107, 0.457], [10.716, 12.789, 12.515], [13.478, 7.774, 4.66], [2.452, 5.21, 2.442], [13.036, 9.756, 8.218], [7.209, 2.015, 10.91], [5.601, 9.213, 9.589], [0.862, 13.659, 5.212], [4.933, 12.918, 4.855], [3.813, 2.394, 4.133], [12.059, 11.316, 9.728], [13.635, 10.854, 2.356], [7.608, 10.635, 12.895], [1.908, 9.338, 10.455], [8.055, 2.474, 7.227], [0.464, 4.28, 3.343], [3.365, 6.631, 4.053], [4.728, 0.191, 12.756], [2.665, 5.074, 8.621], [6.894, 5.953, 10.678], [8.945, 0.593, 6.141], [9.281, 13.62, 2.424], [5.848, 13.001, 9.204], [8.016, 11.693, 2.864], [4.936, 11.035, 8.254], [10.695, 5.597, 3.472], [1.817, 2.436, 0.168], [8.723, 10.725, 8.353], [2.632, 8.831, 7.094]], "Si": [[12.874, 6.176, 3.145], [1.152, 0.341, 0.797], [3.538, 2.095, 12.379], [11.657, 8.571, 0.825]]}}, "run_times": ["a learned potential's quench at 0.5 K/ps in LAMMPS, 4 melts to a run, 4 runs (400 atoms): 7,830 to 7,928 s each on 4 vCPUs (AMD EPYC).", "a learned potential's quench of 6 small cells in LAMMPS (81 atoms): 336 s on 4 vCPUs (AMD EPYC).", "r²SCAN-D3 relaxation, 6 runs (81 to 82 atoms): 315 to 538 s each on 16 vCPUs (AMD EPYC).", "r²SCAN-D3 single point, 6 runs (81 to 82 atoms): 12 to 19 s each on 16 vCPUs (AMD EPYC).", "HSE06 single point, 6 runs (81 to 82 atoms): 38 to 55 s each on 16 vCPUs (AMD EPYC, Intel Xeon)."]}